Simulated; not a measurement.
{"what": "One Ar atom of 50 eV hits amorphous SiO₂ with 1.4 free OH per nm², along the normal, as an ion from a plasma would", "aimed_at": "point 2 of an evenly scattered sequence", "series": "Other records change one of the energy, the projectile, the angle, the aim and the surface.", "method": "Born–Oppenheimer dynamics on r²SCAN forces from plane-wave PAW DFT in VASP, at a cutoff of 400 eV, with the PAW files O_GW_new, Si_GW, H_GW and Ar_GW, the Γ point, Gaussian smearing of 0.08 eV and no dipole correction. Our script moved the atoms by velocity Verlet, with a varying time step. The slab was relaxed in r²SCAN, to forces of 0.12 eV/Å, and starts at rest, with no thermal or zero-point motion. The Ar arrives as a neutral atom with 50 eV far from the surface, and stands for an ion that has been neutralised on its way in. The atoms at the slab's back are on weak springs, with friction and a mass of at least 16 daltons, so that they take up the shock as a deep solid would. Atoms over 6.8 Å to the side of the first contact have a weaker friction, which takes up what would have spread sideways, unless the projectile has touched them or they're off their sites. Spin-polarised states are tried as atoms come loose. They're also tried every 70 steps while a bond is broken. From 180 fs on, up to 32 more trials come every four steps while a recoil of B, C, N, O, S, Se, Mo or W that has been torn from its bonds has no moment, or has come back with a high spin (when a lower one is tried), and up to 20 of them every ten steps while a bond is broken and there's no spin. A torn recoil counts as loose. If a trial's state is lower, and the atom or group that gains the moment is loose, that gets the difference back as motion, having been pulled back by too high a state. Otherwise the difference is lost. Whatever comes clear of the slab is taken out of the cell, and its energy is corrected for the rest of its way by calculating it and the slab apart. The run ends 60 fs after the last atom had 1 eV or was on its way out, or at a limit of time or steps. It goes on for up to 510 fs after the hardest collision while a halogen, or a projectile heavier than He, is driven in and most of the energy is potential, since it may then rebound. If a bond has changed, an atom other than H is over 2 Å from its place, or the slab has gained or lost an atom, it's then relaxed with its back held, which is a sudden quench.", "surface": "The slab was cut from a glass that the learned potential PET-MAD-S 1.6 quenched from the melt, and that r²SCAN+rVV10 relaxed to zero stress. Its lower part is held, and the cut bonds there are capped with H or OH. That potential chose which silanols to condense, and annealed the top, and r²SCAN+rVV10 then chose among several forms. This is one patch of 1.5 nm² of one glass, whose sites differ from each other and from other patches'. It has strained small rings, and hollows about 5 Å deep. Its two silanols are a vicinal pair, with no hydrogen bond. One top Si is strongly flattened, and may be unusually reactive. For this impact it was repeated sideways, to 2 times the area. The cell is Si₅₈O₁₁₆H₁₆, over 290 Å², and 10.0 Å thick. Here only 38 atoms count as its back, and the rest are free.", "known_errors": "This is one trajectory, and no yield or mean. The first collision changes smoothly with the aim and the energy, but what leaves and what damage stays can change wholly with a shift of a few tenths of an Å, as a real surface's vibrations would bring. The surface is undamaged, where one under a plasma is soon disordered. The electrons stay in their ground state, so an ion's neutralisation energy and any heating of the electrons are left out. Along the part of its path that lies no more than 1 Å outside the slab, Lindhard and Scharff's formula puts the projectile's loss to them at 3.8 eV (8% of its energy), which is only a rough guide for so slow an atom, and ignores the slab's gap, which should lessen it. The usual cells' sizes and frictions were tested with the learned potential NEP89 and a ZBL repulsion, on 780 impacts of Ar at 25 to 75 eV on 13 surfaces, against cells of about 800 to 1,500 atoms, which for the amorphous ones were wider but no deeper. The projectile's fate was the same in 97%, and the energy that it kept differed by a mean 0.4% of the impact's. Where either cell lost an atom off its top, both lost as many in about 70%. The counts of broken bonds differed by 28% of their mean. This sort of impact hasn't been checked against measurements.", "depths": "Depths count down from the host's top, which is the highest atom of its own elements in the slab at rest, outside any loose molecule, and are negative above that. Bonds are judged by distance.", "first_atoms_near_the_line_of_flight_in_r²SCAN": [{"atom": "O", "depth_Å": 3.6, "off_the_line_by_Å": 1.52, "bonded_to": "2 Si", "its_shortest_bond_Å": 1.64, "Bader_charge_e": -1.62}, {"atom": "O", "depth_Å": 6.3, "off_the_line_by_Å": 1.12, "bonded_to": "2 Si", "its_shortest_bond_Å": 1.62, "Bader_charge_e": -1.63}, {"atom": "Si", "depth_Å": 6.37, "off_the_line_by_Å": 1.85, "bonded_to": "4 O", "its_shortest_bond_Å": 1.61, "Bader_charge_e": 3.24}, {"atom": "Si", "depth_Å": 6.56, "off_the_line_by_Å": 1.91, "bonded_to": "4 O", "its_shortest_bond_Å": 1.62, "Bader_charge_e": 3.24}], "the_hardest_collision": {"about": "The step with the greatest force on the projectile, before anything had left. Its potential energy counts from the slab at rest and the projectile far away, and is a single point in each method on r²SCAN's structures.", "fs": 48.2, "depth_Å": 5.59, "nearest_atom": "Si", "distance_Å": 1.53, "r²SCAN_force_eV_per_Å": 45.9, "the_projectile's_kinetic_energy_eV": 9.98, "potential_energy_eV": {"r²SCAN": 24.21, "r²SCAN+rVV10": 24.0, "PBEsol": 23.03, "RPBE": 24.85}, "the_methods'_spread": "1.82 eV, which is 4% of the impact's energy"}, "starting_structure": {"about": "36 atoms at and beneath the first contact, relaxed in r²SCAN. All places are in Cartesian Å, with x and y from the aim, and z from the host's top. The line of flight crosses x = y = 0 at z = 2.08.", "cell": [[11.864, 12.041, 0.0], [-12.232, 12.041, 0.0], [0.0, 0.0, 24.0]], "r²SCAN_gap_on_these_k-points_eV": 5.86, "atoms": ["H -3.94 2.44 0.15", "O -3.48 3.27 0.00", "O 4.27 2.22 -0.64", "O 2.66 -0.33 -0.99", "O -0.87 -4.48 -1.00", "O 1.51 -2.84 -1.08", "Si 3.96 0.72 -1.21", "O 4.28 -2.23 -1.65", "Si 2.66 -1.83 -1.71", "Si 0.24 -3.59 -1.87", "O -3.17 -4.35 -2.20", "O -0.57 -2.38 -2.62", "O -5.46 -0.41 -2.70", "Si -4.13 -3.18 -2.77", "O 3.73 1.03 -2.79", "O 0.92 -4.67 -2.87", "Si -2.41 4.27 -3.28", "O 2.31 -1.98 -3.35", "O -3.10 -2.07 -3.37", "O -1.80 2.73 -3.39", "O -1.52 0.01 -3.60", "Si -1.56 -1.63 -3.69", "Si -5.17 0.27 -4.14", "O -3.83 1.16 -4.16", "O 4.50 -1.05 -4.20", "Si -2.21 1.37 -4.22", "Si 4.16 0.54 -4.25", "Si 3.54 -2.34 -4.36", "O -1.11 -2.11 -5.18", "O 2.98 0.69 -5.32", "O -1.76 1.60 -5.77", "O 0.83 1.86 -6.02", "O 0.84 -0.74 -6.30", "Si 1.76 0.59 -6.37", "Si -0.28 -1.89 -6.56", "Si -0.59 2.34 -6.65"]}, "run_times": ["r²SCAN relaxation in VASP, 2 runs (190 atoms): 3,736 to 6,048 s each on 32 vCPUs (Intel Xeon).", "single points of a free atom or molecule in VASP, in several spin states (r²SCAN), 2 runs (1 atoms): 32 to 85 s each on 16 vCPUs (AMD EPYC).", "a leg of a r²SCAN trajectory in VASP, 14 runs (191 atoms): 5,841 to 17,411 s each on 32 vCPUs (AMD EPYC, Intel Xeon).", "single points in VASP (r²SCAN, r²SCAN+rVV10, PBEsol, RPBE), 2 runs (190 to 191 atoms): 672 to 674 s each on 32 vCPUs (AMD EPYC).", "single points of a free atom or molecule in VASP, in several spin states (r²SCAN, r²SCAN+rVV10, PBEsol, RPBE) (1 atoms): 54 s on 16 vCPUs (AMD EPYC).", "r²SCAN single point in VASP, with Bader's charges by critic2 (190 atoms): 335 s on 32 vCPUs (AMD EPYC)."]}